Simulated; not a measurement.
{"formula": "Ra2SrSe3", "space_group": "P-3m1", "property": "Bader charges", "method": {"name": "r²SCAN+rVV10, with Bader's analysis of the density", "program": "our DFT code", "known_error": "In our tests on over 100 crystals, our DFT code's and VASP's mean charges of an element differed by 0.01 e in the median, and by about 0.3 e at most, in perchlorates, where our DFT code's match a calculation with all the electrons."}, "notes": ["A Bader charge is not an oxidation state: in a salt it's usually smaller, and in an alloy it also counts how the atoms share the space.", "Our own script averages the atoms' charges, and gives any maximum of the density on a bond between two like atoms of a non-metal or metalloid to those atoms.", "The values leave out spin–orbit coupling.", "The remaining notes are on the crystal's structure and ground state.", "Nearly all the compounds of Ra from which the hull is built are copies of like elements' compounds, so a missing competing phase is likelier than usual.", "The gap in r²SCAN+rVV10 is typically 20 to 30% too narrow, by our tests.", "With spin–orbit coupling a gap in r²SCAN+rVV10 is usually too narrow, so it needn't be nearer the real one than the gap without."], "values": {"mean_charges_e": {"Ra": 1.46, "Sr": 1.53, "Se": -1.48}, "mean_basin_volumes_Å3": {"Ra": 32.6, "Sr": 20.6, "Se": 43.9}}, "structure": {"cell": {"a": 4.67, "c": 11.512}, "sites": [["Ra", "2d", "1/3", "2/3", 0.3243], ["Sr", "1a", 0, 0, 0], ["Se", "1b", 0, 0, 0.5], ["Se", "2d", "1/3", "2/3", 0.8514]], "relaxed_in": "r²SCAN+rVV10", "starting_structure": "a guess, made by putting other elements into another crystal's structure, with its cell estimated from like compounds, by learned potentials and a fit to DFT's volumes"}, "ground_state": {"method": "r²SCAN+rVV10", "program": "our DFT code", "energy_above_hull_meV_per_atom": 22, "magnetic_order": "none"}, "run_times": {"this_property": ["Our DFT code, r²SCAN+rVV10 single point with Bader charges (6 atoms, 243 k-points): 42 s on 4 vCPUs (Intel Xeon)."]}}